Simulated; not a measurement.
{"formula": "AuScS2", "space_group": "R3m", "property": "elastic stiffness", "method": {"name": "r²SCAN, from the stresses under small strains with the atoms relaxed, at 0 K", "program": "dft", "known_error": "In our tests of r²SCAN on semiconductors and insulators without moments, the bulk modulus was typically 6% from the measured one (167 crystals), and the shear modulus 4%, mostly too high (57)."}, "notes": ["The values leave out spin–orbit coupling."], "caution": "Some of these results are doubtful; see the notes after them.", "structure": {"cell": {"a": 3.737, "c": 20.407}, "sites": [["Au", "3a", 0, 0, 0], ["Sc", "3a", 0, 0, 0.1524], ["S", "3a", 0, 0, 0.4129], ["S", "3a", 0, 0, 0.886]], "relaxed_in": "r²SCAN", "starting_structure": "a guess, made by putting other elements into another crystal's structure, and relaxing or resizing it with learned potentials"}, "values": {"bulk_modulus_GPa": null, "shear_modulus_GPa": null, "young_modulus_GPa": null, "poisson_ratio": null, "elastically_stable": null, "elastic_constants_GPa": null, "density_g_per_cm3": 6.18}, "ground_state": {"method": "r²SCAN", "program": "dft", "energy_above_hull_meV_per_atom": 162, "magnetic_order": "none"}, "notes_on_the_results": {"notes": ["A strain of about 1% moves atoms by up to 0.85 Å, and that cell ends about 87 meV per atom below the relaxed crystal. So the crystal is unstable, or only a small barrier keeps it from a lower structure, and there are no reliable elastic constants. Atoms of the site Au move furthest, one of them roughly along [120], under the strain ε₁ = +1% (x along a and y in the plane of a and b).", "A linear fit to the stresses all the same gives, in GPa, C₁₁ = −104, C₁₂ = 18.2, C₁₃ = −73.1, C₃₃ = −39.4, C₄₄ = −108, C₁₄ = 81.3 (atoms relaxed under strains of about 1%, x along a and y in the plane of a and b). By those the crystal would be mechanically unstable, but such a fit can't show that it is. These numbers may be far off, and don't count as results.", "That fit includes the lower structure's stress, so its numbers aren't this crystal's.", "The remaining notes are on the crystal's structure and ground state.", "Learned potentials relaxed some other structures of this formula and put them higher, and DFT didn't calculate them, so one may still be lower.", "At its size, the gap in r²SCAN is typically 20 to 40% too narrow, by our tests, and can be under half the real one."]}, "run_times": {"this_property": ["r²SCAN relaxation in a fixed cell for the elastic constants, 4 runs (4 atoms, 722 k-points): from 19 s (7 steps) to 28 s (9 steps) on 16 vCPUs (AMD EPYC), summing to 90 s."]}}